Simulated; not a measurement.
{"title": "C dissolved in RuO₂, between its sites and at its vacancies", "series": ["C in conducting borides, oxides and phosphides, at vacancies", "C in conducting borides, oxides and phosphides, between the sites", "Light impurities in RuO₂, at O vacancies", "Light impurities in RuO₂, at Ru vacancies", "Light impurities in RuO₂, between the sites"], "method": "Plane-wave PAW DFT in VASP 6.6.1, in a neutral periodic cell of the ideal crystal, of fixed size, with no spin–orbit coupling. The supercells have no spin, though PBEsol tested the guest's main structures for a moment. The learned potentials PET-MAD-S 1.6 and PET-OMat-S 1.0 proposed structures and shaped the optimiser's steps, and give none of the values. r²SCAN relaxed them with quicker settings: a coarse 2×2×2 k-mesh, a smearing of 0.2 eV, a cutoff of 400 eV, and softer PAW datasets, some with fewer semicore shells. Those also gave the guest's force constants, by central differences with the host held still. Its final energies are single points at 500 eV, with the recommended or harder datasets, on a 5×5×5 mesh in the coarse mesh's density (Harris's energy), extrapolated from a smearing of 0.1 eV to none. For those each structure was given any symmetry that it had within 0.1 Å, and stretched to those datasets' lattice, which was relaxed at 800 eV. r²SCAN+rVV10, PBEsol and RPBE gave single points at those structures on the coarse mesh, stretched to each one's own lattice (for r²SCAN+rVV10 only to first order, by the pressure), and take r²SCAN's correction for the mesh and its force constants. Each relaxed its own gases and elements.", "search": "Each potential relaxed the guest from starts all over the crystal and within 2.8 Å of each vacancy, and shook the lowest forms. Forms with a neighbour of another element in the vacancy, and the guest at that neighbour's site, were also sought. r²SCAN screened the unlike low ones by single points, and relaxed the likeliest. A lower form can be missed, and the guest meets no other defect or guest. Twenty random cases were searched again, harder and from another seed but with the same potentials. They gave no lower interstitial, and one trap that was 0.04 eV lower. ", "definitions": "A solution energy is that of putting one guest atom in the crystal, in the lowest form found, and is positive where that costs energy. It's static unless it has the zero-point energies, of the guest and the gas alone. At a vacancy the guest may take the empty site or lie beside it, and the removed atom joins its own pure element (O₂ gas; hexagonal close-packed Ru), so those energies are lower in a crystal that is poor in that element, and the sites are not for one equilibrium. A binding energy is that gained when an interstitial guest meets a vacancy that is already there. A solubility is the guests per host atom in equilibrium with 1 bar of each named gas, for an ideal gas and guests that don't meet. Above about −2 it only says how far the guest's activity must fall for the solution to be dilute, and any compound that the guest forms with the host would cap it. Values at a temperature count the guest's own harmonic vibrations and its equivalent places, but not the host's vibrations, expansion, melting or changes of phase, which can be worth a decade or two. A relaxation volume is the defect's swelling of the crystal at a fixed shape: the rise in the cell's pressure times its volume, over the bulk modulus for an even scaling of the perfect crystal. A free crystal's can differ much where the crystal is anisotropic or its atoms shift under pressure, and a small one even in sign. The strain energy is roughly what the even swelling would release, and hasn't been taken off.", "known_errors": "We found no sound measurement for this sort of guest and host, so these values are unchecked. In tests, a still finer mesh moved solution and binding energies by up to 0.07 eV (6%) in eight cases, harder datasets at 600 eV by up to 0.04 eV (1%) in six, and a self-consistent density moved five solution energies by up to 0.03 eV (1%). Seventeen metals' vacancies were within 3% of a second program's. The fine mesh's own correction can be 0.6 eV (20 to 60%), so the other methods, which borrow it, aren't wholly independent. The cell's size wasn't tested. Relaxation volumes come from the coarse mesh, and were up to 12% off for five interstitials, and probably about 20% for copper's vacancy, though one doubtful test gave 50%.", "doubts": ["In tests with spin in another program, r²SCAN gave this crystal moments, alone or around a vacancy, which are probably an error of that functional. These runs leave them out."], "host": {"name": "RuO₂", "structure": "rutile", "space_group": "P4_2/mnm (136)", "r²SCAN lattice constants, Å": [4.482, 4.482, 3.11], "r²SCAN bulk modulus, under a uniform stretch with no relaxation, GPa": 290, "supercell": "144 sites, about 13 Å or more from their images", "formation energy, eV per atom": {"r²SCAN": -1.17, "r²SCAN+rVV10": -1.22, "PBEsol": -1.11, "RPBE": -0.84}, "r²SCAN mean Bader charges, e": {"Ru": 1.82, "O": -0.91}}, "forms": {"as an interstitial": {"solution energy, eV": {"from diamond": {"static": {"r²SCAN": 2.56, "r²SCAN+rVV10": 2.66, "PBEsol": 3.01, "RPBE": 2.68}}, "from CH₄, leaving H₂": {"static": {"r²SCAN": 3.91, "r²SCAN+rVV10": 3.88, "PBEsol": 4.3, "RPBE": 4.13}, "with zero-point energies": {"r²SCAN": 3.41, "r²SCAN+rVV10": 3.38, "PBEsol": 3.84, "RPBE": 3.65}}}, "agreement": "r²SCAN, r²SCAN+rVV10, PBEsol and RPBE put the static solution energy from diamond from 2.56 to 3.01 eV, a spread of 18% of r²SCAN's value.", "log₁₀ of the solubility in this form": {"under CH₄ and H₂": {"100 °C": {"r²SCAN": -43.2, "r²SCAN+rVV10": -42.6, "PBEsol": -48.6, "RPBE": -46.2}, "400 °C": {"r²SCAN": -21.8, "r²SCAN+rVV10": -21.3, "PBEsol": -24.7, "RPBE": -23.4}, "800 °C": {"r²SCAN": -11.6, "r²SCAN+rVV10": -11.3, "PBEsol": -13.4, "RPBE": -12.6}}}, "r²SCAN's lowest form": {"form": "The guest lies 1.8 Å from the nearest site, which is one of O.", "guest's nearest atoms' distances, Å": {"O": [1.41, 1.41, 1.41, 1.41]}, "guest's Bader charge, e": 2.08, "guest's Bader volume, Å³": 2.4, "quanta of the guest's vibrations, meV": [108, 112, 112], "relaxation volume, Å³": 10.3, "strain energy of the fixed cell, eV": 0.06, "atoms around the guest (x y z from it, Å)": "O 1.02 0.66 -0.71; O -1.02 -0.66 -0.71; O -0.66 1.02 0.71; O 0.66 -1.02 0.71; Ru -0.05 2.43 -0.84; Ru 0.05 -2.43 -0.84; Ru -2.43 -0.05 0.84; Ru 2.43 0.05 0.84; O 0.91 -1.49 -2.37; O -0.91 1.49 -2.37; O 1.49 0.91 2.37; O -1.49 -0.91 2.37; Ru 2.22 -0.07 -2.36; Ru -2.22 0.07 -2.36; Ru 0.07 2.22 2.36; Ru -0.07 -2.22 2.36; O -3.12 0.88 -0.76; O 3.12 -0.88 -0.76; O 0.88 3.12 0.76; O -0.88 -3.12 0.76"}, "other low forms": [{"static energy over that form, eV": {"r²SCAN": 0.08, "r²SCAN+rVV10": -0.01, "PBEsol": -0.02, "RPBE": 0.0}, "in r²SCAN": {"form": "The guest lies 1.12 Å from the nearest site, which is one of Ru. Site with no atom of its own within 0.7 Å: Ru (1.1 Å from the guest). An atom of Ru (3.2 Å from the guest) lies off the sites, or shares one.", "guest's nearest atoms' distances, Å": {"O": [1.29, 1.3, 1.3]}, "guest's Bader charge, e": 2.3, "guest's Bader volume, Å³": 2.8, "quanta of the guest's vibrations, meV": [85, 145, 147], "relaxation volume, Å³": 5.8, "strain energy of the fixed cell, eV": 0.02, "atoms around the guest (x y z from it, Å)": "O -1.28 0.21 0.00; O 0.61 -0.08 -1.15; O 0.61 -0.08 1.15; O 1.40 2.15 0.00; O 1.66 -2.16 0.00; O -0.86 -2.20 -1.50; O -0.86 -2.20 1.50; Ru 2.25 1.21 -1.52; Ru 2.25 1.21 1.52; Ru -2.31 1.14 -1.59; Ru -2.31 1.14 1.59; O -0.93 2.50 -1.55; O -0.93 2.50 1.55; O 3.13 0.30 0.00; Ru 0.07 -3.20 0.00; Ru -0.10 -1.15 3.03; Ru -0.10 -1.15 -3.03; Ru -0.07 3.41 0.00; O -1.46 0.22 3.10; O -1.46 0.22 -3.10"}}]}, "at the O vacancy": {"lone vacancy's formation energy, eV": {"r²SCAN": 3.98, "r²SCAN+rVV10": 4.15, "PBEsol": 3.93, "RPBE": 3.19}, "solution energy, with the making of the vacancy, eV": {"from diamond": {"static": {"r²SCAN": 3.92, "r²SCAN+rVV10": 4.05, "PBEsol": 3.87, "RPBE": 3.17}}, "from CH₄, leaving H₂": {"static": {"r²SCAN": 5.27, "r²SCAN+rVV10": 5.27, "PBEsol": 5.16, "RPBE": 4.62}, "with zero-point energies": {"r²SCAN": 4.71, "r²SCAN+rVV10": 4.7, "PBEsol": 4.61, "RPBE": 4.07}}}, "binding energy, eV": {"static": {"r²SCAN": 2.62, "r²SCAN+rVV10": 2.76, "PBEsol": 3.08, "RPBE": 2.7}, "with zero-point energies": {"r²SCAN": 2.68, "r²SCAN+rVV10": 2.84, "PBEsol": 3.16, "RPBE": 2.76}}, "agreement": "r²SCAN, r²SCAN+rVV10, PBEsol and RPBE put the static binding energy from 2.62 to 3.08 eV, a spread of 18% of r²SCAN's value.", "log₁₀ of the vacancies per host atom that would trap half of the guests": {"100 °C": {"r²SCAN": -36.5, "r²SCAN+rVV10": -38.3, "PBEsol": -42.6, "RPBE": -37.4}, "400 °C": {"r²SCAN": -20.5, "r²SCAN+rVV10": -21.4, "PBEsol": -23.8, "RPBE": -20.9}, "800 °C": {"r²SCAN": -13.0, "r²SCAN+rVV10": -13.6, "PBEsol": -15.1, "RPBE": -13.2}}, "in r²SCAN": {"form": "The guest is on a site of O, 0.12 Å from its centre.", "guest's nearest atoms' distances, Å": {"Ru": [1.82, 1.96, 1.96]}, "guest's Bader charge, e": -0.47, "guest's Bader volume, Å³": 10.1, "quanta of the guest's vibrations, meV": [43, 52, 108], "relaxation volume, Å³": 1.3, "strain energy of the fixed cell, eV": 0.0, "atoms around the guest (x y z from it, Å)": "Ru -1.29 -1.29 0.00; Ru 0.98 0.98 1.39; Ru 0.98 0.98 -1.39; O -2.19 -0.42 1.56; O -0.42 -2.19 1.56; O -2.19 -0.42 -1.56; O -0.42 -2.19 -1.56; O 1.93 1.93 0.00; O -0.42 2.35 1.52; O 2.35 -0.42 1.52; O -0.42 2.35 -1.52; O 2.35 -0.42 -1.52; O 0.10 0.10 3.04; O 0.10 0.10 -3.04; O -2.66 1.83 0.00; O 1.83 -2.66 0.00; Ru -1.30 3.22 0.00; Ru 3.22 -1.30 0.00"}}, "at the Ru vacancy": {"lone vacancy's formation energy, eV": {"r²SCAN": 3.8, "r²SCAN+rVV10": 3.97, "PBEsol": 3.07, "RPBE": 2.35}, "solution energy, with the making of the vacancy, eV": {"from diamond": {"static": {"r²SCAN": 2.14, "r²SCAN+rVV10": 2.26, "PBEsol": 2.01, "RPBE": 1.34}}, "from CH₄, leaving H₂": {"static": {"r²SCAN": 3.49, "r²SCAN+rVV10": 3.48, "PBEsol": 3.3, "RPBE": 2.79}, "with zero-point energies": {"r²SCAN": 3.01, "r²SCAN+rVV10": 3.0, "PBEsol": 2.83, "RPBE": 2.33}}}, "binding energy, eV": {"static": {"r²SCAN": 4.23, "r²SCAN+rVV10": 4.37, "PBEsol": 4.08, "RPBE": 3.69}, "with zero-point energies": {"r²SCAN": 4.21, "r²SCAN+rVV10": 4.36, "PBEsol": 4.08, "RPBE": 3.67}}, "agreement": "r²SCAN, r²SCAN+rVV10, PBEsol and RPBE put the static binding energy from 3.69 to 4.37 eV, a spread of 16% of r²SCAN's value.", "log₁₀ of the vacancies per host atom that would trap half of the guests": {"100 °C": {"r²SCAN": -57.5, "r²SCAN+rVV10": -59.3, "PBEsol": -55.4, "RPBE": -50.0}, "400 °C": {"r²SCAN": -32.1, "r²SCAN+rVV10": -33.0, "PBEsol": -30.8, "RPBE": -27.8}, "800 °C": {"r²SCAN": -20.3, "r²SCAN+rVV10": -20.8, "PBEsol": -19.4, "RPBE": -17.6}}, "in r²SCAN": {"form": "The guest lies 1.05 Å from the nearest site, which is one of Ru. Site with no atom of its own within 0.7 Å: Ru (1.0 Å from the guest).", "guest's nearest atoms' distances, Å": {"O": [1.3, 1.3, 1.3]}, "guest's Bader charge, e": 2.31, "guest's Bader volume, Å³": 2.9, "quanta of the guest's vibrations, meV": [85, 145, 146], "relaxation volume, Å³": 0.9, "strain energy of the fixed cell, eV": 0.0, "atoms around the guest (x y z from it, Å)": "O 0.26 1.27 0.00; O -0.09 -0.62 1.14; O -0.09 -0.62 -1.14; O 2.20 -1.36 0.00; O -2.00 1.07 1.74; O -2.00 1.07 -1.74; O -2.56 -1.36 0.00; Ru 1.28 -2.23 1.51; Ru 1.28 -2.23 -1.51; Ru 1.21 2.34 1.59; Ru 1.21 2.34 -1.59; O 0.37 -3.11 0.00; O 2.57 0.96 1.55; O 2.57 0.96 -1.55; Ru -1.07 0.17 3.05; Ru -1.07 0.17 -3.05; O 0.34 1.49 3.13; O 0.34 1.49 -3.13; Ru 3.48 0.10 0.00"}}}, "run_times": ["a perfect crystal, relaxed in r²SCAN in VASP, 4 runs (2 to 6 atoms): 68 to 613 s each on 32 vCPUs (AMD EPYC).", "a perfect crystal, relaxed in PBEsol in VASP, 3 runs (2 to 6 atoms): 49 to 317 s each on 32 vCPUs (AMD EPYC).", "a perfect crystal, relaxed in RPBE in VASP, 3 runs (2 to 6 atoms): 35 to 444 s each on 32 vCPUs (AMD EPYC, Intel Xeon).", "a perfect crystal, relaxed in r²SCAN+rVV10 in VASP, 3 runs (2 to 6 atoms): 68 to 562 s each on 32 vCPUs (AMD EPYC, Intel Xeon).", "a reference gas, relaxed in r²SCAN in VASP, with its vibrations, 3 runs (2 to 5 atoms): 197 to 478 s each on 16 vCPUs (AMD EPYC).", "a reference gas, relaxed in PBEsol in VASP, with its vibrations, 3 runs (2 to 5 atoms): 195 to 297 s each on 16 vCPUs (AMD EPYC).", "a reference gas, relaxed in RPBE in VASP, with its vibrations, 3 runs (2 to 5 atoms): 90 to 297 s each on 16 vCPUs (AMD EPYC, Intel Xeon).", "a reference gas, relaxed in r²SCAN+rVV10 in VASP, with its vibrations, 3 runs (2 to 5 atoms): 550 to 2,214 s each on 16 vCPUs (AMD EPYC).", "single points in r²SCAN and r²SCAN+rVV10 in VASP, with Bader charges by critic2, and r²SCAN's levels on the fine mesh, 10 runs (143 to 145 atoms): 7,766 to 15,987 s each on 32 vCPUs (AMD EPYC, Intel Xeon).", "a PBEsol single point in VASP, on the coarse mesh, 10 runs (143 to 145 atoms): 1,091 to 2,530 s each on 16 vCPUs (AMD EPYC, Intel Xeon).", "a RPBE single point in VASP, on the coarse mesh, 10 runs (143 to 145 atoms): 1,504 to 5,504 s each on 16 vCPUs (AMD EPYC, Intel Xeon).", "a search for forms and paths with the learned potential PET-MAD-S 1.6, which only proposes structures (145 atoms): 3,186 s on 8 vCPUs (AMD EPYC).", "a search for forms and paths with the learned potential PET-OMat-S 1.0, which only proposes structures (145 atoms): 2,749 s on 8 vCPUs (AMD EPYC).", "the choice of the next runs, with any further paths from the learned potential PET-MAD-S 1.6, 10 runs: 2 to 340 s each on 4 vCPUs (AMD EPYC, Intel Xeon).", "a r²SCAN single point in VASP, to screen a proposed structure, 87 runs (143 to 145 atoms): 707 to 4,379 s each on 16 vCPUs (AMD EPYC, Intel Xeon).", "a r²SCAN relaxation in VASP, with the guest's force constants, 8 runs (144 to 145 atoms): 2,332 to 12,986 s each on 32 vCPUs (AMD EPYC).", "a r²SCAN search for a saddle in VASP, with the guest's force constants and a descent to its ends, 7 runs (145 atoms): 3,211 to 25,975 s each on 32 vCPUs (AMD EPYC, Intel Xeon).", "a r²SCAN search for a saddle in VASP, from an elastic band, with the guest's force constants and a descent to its ends, 5 runs (145 atoms): 7,619 to 37,739 s each on 32 vCPUs (AMD EPYC, Intel Xeon).", "PBEsol single points in VASP, with and without spin, 4 runs (144 to 145 atoms): 2,603 to 3,067 s each on 16 vCPUs (AMD EPYC).", "a search for single sites' forms with the learned potential PET-MAD-S 1.6, which only proposes structures, 2 runs (143 atoms): 692 to 850 s each on 4 vCPUs (AMD EPYC).", "a search for single sites' forms with the learned potential PET-OMat-S 1.0, which only proposes structures, 2 runs (143 atoms): 473 to 634 s each on 4 vCPUs (AMD EPYC).", "a r²SCAN relaxation in VASP, 2 runs (143 atoms): 1,890 to 4,060 s each on 32 vCPUs (AMD EPYC).", "a search for the guest's forms at a vacancy with the learned potential PET-MAD-S 1.6, which only proposes structures, 4 runs (144 atoms): 306 to 431 s each on 8 vCPUs (AMD EPYC).", "a search for the guest's forms at a vacancy with the learned potential PET-OMat-S 1.0, which only proposes structures, 2 runs (144 atoms): 173 to 347 s each on 8 vCPUs (AMD EPYC)."]}